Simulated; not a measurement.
{"formula": "Gd3AlS6", "space_group": "Cmc2_1", "property": "magnetic ordering temperature, exchange couplings and magnons", "method": {"name": "r²SCAN fit to collinear orders' energies, with a classical Monte Carlo", "program": "The DFT code and UppASD 6.0.2", "known_error": "Our tests had too few crystals with such spins to give its error."}, "notes": ["These values belong to the calculated collinear order, which may well not be the real one, and another order would have others.", "The couplings are from the energies of collinear orders, with the relaxed crystal held. 22 runs were made, in cells of up to 40 atoms. The k-meshes have 12 to 24 points.", "The model leaves out anisotropy, which can hold a collinear order against a small gain.", "The Curie–Weiss temperature is much rougher than an ordering temperature, and can have the wrong sign where couplings compete.", "A coupling's neighbours are the number of such pairs that an atom of its first site has, on average.", "With the same couplings, quantum spins S would have mean-field and Curie–Weiss temperatures (S + 1)/S times as large as these classical ones.", "The model leaves out the spins' dipolar energy, which matters where they order at a few kelvin.", "An element's sites are numbered as they come in the structure.", "The remaining notes are on the crystal's structure and ground state.", "The gap in r²SCAN is typically 20 to 30% too narrow, by our tests.", "r²SCAN can choose the wrong magnetic order, or give one to a crystal that really has none."], "caution": "Some of these results are doubtful; see the notes after them.", "values": {"neel_temperature_K": null, "mean_field_temperature_K": null, "curie_weiss_temperature_K": -6.2, "model_keeps_the_order": false, "magnon_bandwidth_meV": null, "mean_spins_with_what_they_induce_μB": {"Gd1": 7.0, "Gd2": 7.0}, "chief_couplings": [{"pair": "Gd2–Gd2", "distance_Å": 3.98, "neighbours": 1, "spins": "parallel", "J_meV": -0.2}, {"pair": "Gd2–Gd2", "distance_Å": 4.22, "neighbours": 2, "spins": "opposed", "J_meV": -0.2}, {"pair": "Gd2–Gd2", "distance_Å": 5.34, "neighbours": 2, "spins": "opposed", "J_meV": 0.02}, {"pair": "Gd2–Gd2", "distance_Å": 5.8, "neighbours": 2, "spins": "opposed", "J_meV": -0.28}, {"pair": "Gd2–Gd2", "distance_Å": 6.8, "neighbours": 1, "spins": "parallel", "J_meV": -0.06}, {"pair": "Gd1–Gd1", "distance_Å": 4.21, "neighbours": 2, "spins": "opposed", "J_meV": -0.33}, {"pair": "Gd1–Gd2", "distance_Å": 4.34, "neighbours": 2, "spins": "parallel", "J_meV": -0.14}, {"pair": "Gd1–Gd2", "distance_Å": 4.37, "neighbours": 2, "spins": "opposed", "J_meV": -0.16}, {"pair": "Gd1–Gd2", "distance_Å": 4.51, "neighbours": 2, "spins": "opposed", "J_meV": -0.16}]}, "structure": {"cell": {"a": 10.781, "b": 13.388, "c": 6.495}, "sites": [["Gd", "4a", 0, 0.0999, 0], ["Gd", "8b", 0.1846, 0.3995, 0.0837], ["Al", "4a", 0, 0.3003, 0.6253], ["S", "4a", 0, 0.2833, 0.2808], ["S", "4a", 0, 0.4575, 0.7612], ["S", "8b", 0.1623, 0.0279, 0.2916], ["S", "8b", 0.163, 0.2346, 0.7941]], "relaxed_in": "r²SCAN", "starting_structure": "a guess, made by putting other elements into another crystal's structure, and relaxing or resizing it with learned potentials"}, "ground_state": {"method": "r²SCAN", "program": "dft", "energy_above_hull_meV_per_atom": 0, "magnetic_order": "antiferromagnetic", "kind_of_order_is_decided_in_this_method": false}, "notes_on_the_results": {"notes": ["They are fitted to E = −Σ J e·e over pairs of unit vectors, so a positive J favours parallel spins. There are 16 couplings, out to 7.5 Å, which take in those of longer bonds. Of the couplings, 7 are too small to tell from none, and taken as none. The fit has no separate term for 2 bonds within that reach, the shortest at 7.46 Å, so their couplings are either missing or taken in by others. The fit misses the energies by 0.02 meV per spin, where those energies span 1.3 meV per spin.", "All of one atom's couplings add up to: Gd1 +1.02, Gd2 +0.84 meV. In such a sum each counts as positive where it favours this order. In the model, parallel spins lie 1.3 meV per spin above this order, with the structure held.", "Cooled in UppASD, the model ends in a spiral or canted state, 0.04 meV per spin below this order. That gain is 8.1% of the cooled state's energy. In that state the Gd1–Gd2 pairs at 4.34 Å that are parallel in this order have a mean cosine of −0.02, and the Gd1–Gd2 pairs at 4.37 Å that are opposed in this order have a mean cosine of +0.02.", "In a classical Monte Carlo (UppASD) the cooled state orders at 2.1 K, against 3.8 K in mean field. Since that state isn't the collinear order that was calculated, neither of its temperatures is given as a value.", "The remaining notes are on the crystal's structure and ground state.", "The magnetic order is undecided, since the lowest states are too close to rank with confidence.", "The gap depends on the order: in r²SCAN and on the same k-points, another state, with a net moment of 7.0 μB per formula unit, has a gap that is 0.05 eV narrower."]}, "run_times": {"this_property": ["r²SCAN single point, 7 runs (20 atoms, 24 k-points, spin-polarised): 52 to 85 s each on 4 vCPUs (Intel Xeon), summing to 7.4 min.", "r²SCAN single point, 15 runs (spin-polarised): from 10 s to 53 s (both of those: 40 atoms, 12 k-points) on 16 vCPUs, summing to 6.5 min.", "UppASD, classical Heisenberg Monte Carlo temperature scan with the model's ground state (6 spins and 30 couplings per cell, supercells of some thousands of spins): 27 s on 16 vCPUs (Intel Xeon).", "Together these used 2.4 vCPU-hours."]}}